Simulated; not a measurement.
{"material": "P4₂/mnm CrO₂(110) on Pnma Ba₅P₄(010)", "family": "metals on semiconductors and insulators", "design": {"substrate": "Ba5P4", "film": "CrO2", "fit": 1}, "method": "Our DFT code. r²SCAN+rVV10 with PAW at 480 eV and a dipole correction, on two stoichiometric slabs that meet at one interface, in vacuum. A metal's slab is about 12 Å thick, and another's about 18 to 22 Å, or less in the densest crystals. The learned potential PET-MAD, with D3, thins the strained film, relaxes each slab's far face, and searches the placings of a few stored endings. It moves a magnetic metal, and some other magnets, only as a whole, and those thin as a usual metal does. For up to three pairs of endings, DFT then relaxes up to 6 Å on each side of the interface, with the rest of the film rigid, and the same atoms of each slab alone. The values are those of the pair with the highest work of separation less the cost of its two cuts, which is the potential's less what the bare slabs gain in DFT. Band edges are the unstrained bulk crystals' in HSE06, plus spin–orbit shifts from r²SCAN in VASP where an element is as heavy as Cu (in a magnet, only with Se, Br, Te or I). They are lined up by the atoms' potentials in each slab's middle, and followed to the interface along any field there. Where a metal's carriers enter r²SCAN's own bands, they are read just behind the relaxed atoms. The crystals were relaxed once beforehand in VASP's r²SCAN+rVV10, and PET-MAD ranked their faces.", "check_against_measurements": {"summary": "The barriers were compared with published measurements on 249 pairs, whatever face was measured and with a pair's two barriers related by its measured gap, and were 0.45 eV off for electrons and 0.53 for holes (root mean square), with the largest misses on wide gaps. Their differences between two substrates under one metal beat predicting none, though for electrons only narrowly without the gaps of over 5 eV, but those between two metals on one substrate didn't: they were 0.44 eV off against 0.38, though 70% of those measured at 0.2 eV or more had the right sign. The works were compared with those of 62 pairs, mostly from liquid drops on ceramics or glass and then raised by 28% (the median by which the solid metals' calculated surface energies exceed their liquids' measured surface tensions), and were 0.76 J/m² too high on average, most of all on nitrides, SiC and diamond, and their differences were worse than predicting none (1.04 against 0.54 J/m²). The dipole is unchecked. Where two metals' barriers were calculated to differ by 0.65 eV or more, the measured difference was typically a third of that, so a ranking of metals is the calculation's, and may not hold in real contacts. The 25 electron barriers that were calculated at 0.6 eV or less, with 1.5 eV or more for holes, were 0.5 eV too low on average. About a fifth of the library was added after this comparison: most of its magnets, ordered alloys and semimetals, every crystal of over 24 atoms, and those with Pr, Nd or a noble gas. Eleven electron barriers with those metals, seven of them Cr's, were then 0.77 eV off, or 0.43 without Cr on BN, which was 2.2 eV too low. Three more were stopped unfinished.", "properties": {"electron barrier": {"bar": "missed, with an error in a change of substrate of 0.63 eV, against a bar of 0.40 and 1.31 for predicting no change", "least_change_taken_as_resolved": "0.65 eV"}, "hole barrier": {"bar": "missed, with an error in a change of substrate of 0.80 eV, against a bar of 0.40 and 1.71 for predicting no change", "least_change_taken_as_resolved": "0.8 eV"}}, "failed": {"a barrier's change between two metals on one substrate": "an error of 0.44 eV, against a bar of 0.40 and 0.38 for predicting no change", "work of separation": "an error in a change of 1.04 J/m², against a bar of 0.45 and 0.54 for predicting no change"}}, "known_limit": "Against measurements of liquid metals on crystals with a gap, this method's works of separation did worse than predicting no change. They are those of ideal, clean faces, and can be many times the measured ones, above all on diamond, SiC and nitrides.", "no_result": "The band edges of bulk Ba₅P₄ couldn't be calculated, so no DFT was run on the interface. The electrons did not reach self-consistency.", "run_times": ["r²SCAN+rVV10 potentials and edges of a bulk crystal in our DFT code (36 atoms): 35 s on 16 vCPUs (Intel Xeon).", "HSE06 band edges of a bulk crystal in our DFT code (36 atoms): 22 s on 60 vCPUs (AMD EPYC).", "a step, with no result: 1,760 s on 16 vCPUs (AMD EPYC).", "structure search with the learned potential PET-MAD and D3 (150 atoms): 283 s on 16 vCPUs (AMD EPYC)."]}